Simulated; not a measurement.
{"material": "amorphous As₅₄Se₃₄Te₁₂", "family": "chalcogenide glasses", "design": {"Ge": 0, "As": 54, "Sb": 0, "Si": 0, "Ga": 0, "chalcogens": {"Se": 74, "Te": 26}}, "nominal_atomic_percent": {"As": 54, "Se": 34.04, "Te": 11.96}, "method": "One small cell of this glass, which a learned potential quenched from the melt. r²SCAN-D3 in the DFT code relaxed the atoms without spin, in a cell whose volume the potential had set, and HSE06 was run on the result. A gap lies between a cell's highest filled and lowest empty levels at Γ. The gap without tail states leaves about four orbitals per hundred atoms out of each band. The formation energy is from the elements' crystals, with no correction. The quench is many orders of magnitude faster than any real melt's, and the glass has no hydrogen or pores, so a deposited film may be denser or lighter. This composition may crystallise or unmix when it is really melted. In tests r²SCAN-D3 lowered the potential's resting cells by 20 to 75 meV/atom, so the potential's structures are approximate.", "check_against_measurements": "None of these values has been checked against measurements.", "atoms_in_the_cell": {"As": 44, "Se": 28, "Te": 10}, "shows_crystalline_order": false, "formation_energy_ev_per_atom": 0.034, "r2scan_gap_ev": 0.648, "r2scan_gap_without_tail_states_ev": 1.486, "hse06_gap_ev": 0.989, "hse06_gap_without_tail_states_ev": 1.916, "relaxation": {"converged": true, "steps": 15, "energy_change_ev": -2.409, "largest_force_left_ev_per_angstrom": 0.046}, "structure_from_the_learned_potential": {"cubic_cell_side_angstrom": 13.531, "positions_angstrom": {"As": [[7.055, 9.604, 7.012], [1.178, 12.041, 5.728], [1.458, 3.74, 11.028], [9.738, 6.854, 1.473], [4.327, 2.152, 9.599], [9.86, 2.366, 6.976], [3.222, 6.519, 3.712], [8.8, 3.672, 11.318], [0.761, 4.207, 8.701], [13.483, 5.653, 1.544], [11.648, 3.286, 5.418], [5.957, 3.435, 13.045], [6.912, 9.001, 9.435], [11.521, 2.621, 9.571], [9.46, 12.409, 8.035], [4.395, 12.904, 0.094], [6.585, 11.925, 2.972], [10.441, 3.907, 13.172], [1.817, 11.857, 2.028], [3.591, 2.911, 7.298], [9.599, 1.397, 10.649], [9.503, 10.184, 6.967], [3.023, 5.173, 8.129], [13.181, 13.004, 2.363], [1.523, 11.314, 11.997], [8.206, 0.702, 5.786], [3.583, 10.033, 7.927], [5.299, 6.489, 6.391], [12.571, 3.188, 11.747], [0.858, 10.084, 0.534], [7.013, 8.609, 2.735], [3.273, 1.02, 12.198], [10.357, 11.569, 10.205], [13.15, 6.885, 5.116], [1.101, 9.958, 8.454], [8.199, 8.588, 0.534], [0.619, 0.646, 4.556], [10.212, 4.735, 9.56], [6.115, 12.579, 8.391], [12.843, 0.811, 12.398], [1.505, 5.224, 5.042], [11.762, 13.158, 7.388], [6.049, 5.478, 1.013], [4.66, 0.511, 5.542]], "Se": [[10.461, 0.643, 12.792], [4.505, 8.479, 9.52], [7.18, 1.885, 0.917], [6.461, 1.954, 4.722], [10.716, 6.279, 12.867], [6.929, 11.292, 10.293], [5.036, 5.098, 4.426], [11.068, 5.614, 5.147], [12.409, 11.316, 5.981], [0.21, 1.389, 1.033], [6.526, 1.348, 9.059], [12.533, 12.446, 9.575], [1.627, 10.467, 3.96], [1.093, 9.292, 10.746], [8.402, 10.422, 3.54], [5.27, 11.768, 4.997], [0.86, 4.022, 3.09], [3.849, 10.879, 12.44], [8.664, 4.248, 7.751], [3.848, 8.142, 5.407], [9.686, 0.135, 3.961], [8.263, 4.948, 1.811], [13.207, 7.683, 2.769], [3.701, 2.795, 0.17], [5.336, 10.117, 1.946], [1.345, 2.132, 7.593], [1.213, 6.077, 11.524], [7.57, 7.42, 6.159]], "Te": [[2.21, 6.387, 0.324], [4.741, 4.724, 10.101], [10.456, 2.438, 3.225], [12.016, 11.055, 0.64], [0.326, 7.523, 7.901], [6.574, 7.165, 12.594], [10.421, 9.143, 9.188], [6.902, 13.415, 12.865], [3.543, 12.475, 8.981], [2.997, 1.113, 3.576]]}}, "structure_relaxed_by_dft": {"cubic_cell_side_angstrom": 13.531, "positions_angstrom": {"As": [[7.278, 9.486, 7.067], [1.442, 11.841, 5.637], [1.295, 4.1, 10.942], [9.527, 7.071, 1.283], [4.212, 2.076, 9.498], [10.082, 2.366, 7.058], [3.115, 6.805, 3.825], [9.042, 3.927, 11.473], [0.562, 4.504, 8.646], [0.259, 5.499, 1.251], [11.741, 3.131, 5.228], [5.989, 3.243, 13.036], [6.947, 9.015, 9.534], [11.72, 2.564, 9.83], [9.529, 12.118, 7.798], [4.221, 13.068, 13.306], [6.771, 11.947, 3.01], [10.801, 4.277, 13.165], [1.742, 11.586, 2.006], [3.143, 2.637, 7.207], [9.651, 1.58, 10.819], [9.781, 9.735, 7.142], [2.858, 5.061, 7.892], [13.385, 12.978, 2.686], [1.48, 11.408, 11.996], [8.222, 1.016, 6.15], [3.483, 10.019, 7.992], [5.211, 6.491, 6.466], [12.74, 3.171, 11.958], [0.5, 10.162, 0.391], [6.735, 8.582, 2.633], [3.071, 1.093, 11.718], [10.347, 11.761, 10.132], [12.888, 6.934, 4.777], [0.985, 9.77, 8.512], [7.798, 8.615, 0.382], [1.194, 0.516, 4.484], [10.509, 4.778, 9.683], [5.924, 12.499, 8.59], [12.488, 0.144, 12.714], [1.339, 5.453, 4.976], [11.777, 13.078, 7.183], [5.98, 5.277, 1.006], [4.957, 0.711, 5.524]], "Se": [[10.241, 0.975, 13.122], [4.536, 8.554, 9.575], [6.828, 1.685, 1.164], [6.665, 2.364, 4.919], [10.696, 6.646, 12.714], [7.061, 11.279, 10.397], [4.826, 5.198, 4.426], [11.018, 5.398, 5.038], [12.618, 11.285, 5.812], [0.346, 1.048, 0.975], [6.442, 1.253, 9.194], [12.519, 12.68, 9.478], [1.61, 10.127, 3.931], [0.888, 9.404, 10.867], [8.368, 10.178, 3.479], [6.067, 12.108, 5.321], [1.106, 4.093, 3.032], [3.803, 10.882, 12.467], [8.953, 4.276, 7.861], [3.972, 8.35, 5.495], [9.638, 0.029, 4.432], [8.294, 5.072, 1.758], [13.103, 7.445, 2.44], [3.577, 2.916, 13.183], [5.173, 10.339, 2.145], [0.966, 2.076, 7.787], [1.454, 6.441, 11.402], [7.534, 7.251, 6.278]], "Te": [[2.473, 6.508, 0.219], [4.621, 4.635, 9.829], [10.443, 2.079, 3.185], [11.703, 11.326, 0.164], [0.205, 7.348, 8.042], [6.292, 6.985, 12.581], [10.522, 9.146, 9.596], [6.854, 13.259, 13.047], [3.351, 12.478, 9.153], [3.547, 0.921, 3.321]]}}, "run_times": ["a learned potential's quench at 0.5 K/ps in LAMMPS, 4 melts to a run, 4 runs (400 atoms): 4,706 to 7,000 s each on 4 vCPUs (AMD EPYC, Intel Xeon).", "a learned potential's quench of 6 small cells in LAMMPS (82 atoms): 233 s on 4 vCPUs (AMD EPYC).", "r²SCAN-D3 relaxation, 6 runs (80 to 82 atoms): 232 to 353 s each on 16 vCPUs (AMD EPYC, Intel Xeon).", "r²SCAN-D3 single point, 6 runs (80 to 82 atoms): 9 to 39 s each on 16 vCPUs (AMD EPYC, Intel Xeon).", "HSE06 single point, 6 runs (80 to 82 atoms): 39 to 99 s each on 16 vCPUs (AMD EPYC, Intel Xeon)."]}